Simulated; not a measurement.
{"material": "R-3m Sb₂Te₃(0001) on R3m GeTe(11-20)", "family": "junctions of semiconductors and insulators", "design": {"substrate": "GeTe", "film": "Sb2Te3", "fit": 1}, "method": "One abrupt interface between two stoichiometric slabs in vacuum, at 0 K, with the film strained to the substrate. Indices are on the axes of each space group's standard setting. Each crystal was relaxed beforehand in r²SCAN+rVV10 in VASP. The learned potential PET-MAD ranked its faces and endings, and with D3 chose the arrangement, and but for magnetic metals and some other magnets set the film's thinning and inner displacements and each slab's far face, which DFT holds as they are. r²SCAN+rVV10 in our DFT code (PAW, 480 eV, dipole correction) relaxed up to 6 Å on each side of the interface, and the same atoms of each slab alone, for up to three pairs of endings. The values are those of the pair with the highest work of separation less the cost of its two cuts, which is the potential's less what the bare slabs gain in DFT. Band edges are those of the unstrained bulk crystals in HSE06, plus any spin–orbit shift, lined up by the atoms' potentials in each slab's middle, and followed to the interface along any field there. The spin–orbit shifts of GeTe and Sb₂Te₃ are HSE06's own, on that build. They're how far the whole zone's edges move, against the mean potential, when the coupling is turned on.", "check_against_measurements": {"summary": "The valence offsets were compared with published measurements on 103 pairs, whatever face was measured, and the conduction offsets on 40, many of them derived from measured gaps. They were 0.91 and 0.93 eV off (root mean square). Half of the valence offsets were within 0.38 eV, but 19 missed by over 1 eV, and the worst by 3.9 eV. Sorted afterwards, those with a face that is said to be made neutral by a partly filled plane, or with a warning of a field, did no better than predicting no change, and those with a gap of over 6 eV were about 1.2 eV off. The work and the dipole are unchecked. About a fifth of the library was added after this comparison: most of its magnets, ordered alloys and semimetals, every crystal of over 24 atoms, and those with Pr, Nd or a noble gas.", "properties": {"valence offset": {"bar": "missed, with a mean error in a change of 0.92 eV, against a bar of 0.35 and 1.76 for predicting no change", "least_change_taken_as_resolved": "0.95 eV"}, "conduction offset": {"bar": "missed, with a mean error in a change of 0.70 eV, against a bar of 0.35 and 1.42 for predicting no change", "least_change_taken_as_resolved": "0.95 eV"}}}, "known_limit": "Our DFT code often warns that a k-mesh, which is shifted off Γ, lacks the crystal's symmetry. For 107 bulk crystals with that warning, the HSE06 gaps were within 0.1 eV of VASP's. Its effect on the slabs is untested.", "warnings": ["Nothing tests how far the two crystals would react in time, or whether this interface could be grown. Other faces, endings or oxygen contents can give very different values."], "caution": "Some of these results are doubtful; see the notes after them.", "substrate": {"formula": "GeTe", "space_group": "R3m", "lattice_lengths_A": [4.177, 4.177, 10.751], "face": "(11-20)", "cells_in_the_ending": 1, "outer_planes_before_relaxing": "GeTe, GeTe at 2.1 Å", "on_the_relaxed_bare_face": "each element's outermost atom lies at a depth of 0.0 Å for Te and 0.2 Å for Ge", "hse06_gap_eV": 0.6, "r2scan_rvv10_gap_without_spin_orbit_coupling_eV": 0.55, "spin_orbit_coupling_included": true, "bare_ionisation_energy_eV": 4.68, "bare_electron_affinity_eV": 4.08}, "film": {"formula": "Sb2Te3", "space_group": "R-3m", "lattice_lengths_A": [4.282, 4.282, 31.137], "face": "(0001)", "cells_in_the_ending": 1, "outer_planes_before_relaxing": "Te, Sb at 1.7 Å", "on_the_relaxed_bare_face": "each element's outermost atom lies at a depth of 0.0 Å for Te and 1.7 Å for Sb", "note": "The lattice lengths are the unstrained crystal's, and the bare levels the strained film's.", "hse06_gap_eV": null, "r2scan_rvv10_gap_without_spin_orbit_coupling_eV": 0.32, "spin_orbit_coupling_included": true, "bare_ionisation_energy_eV": null, "bare_electron_affinity_eV": null}, "fit": "5 cells of Sb₂Te₃(0001) on 3 of GeTe(11-20), with [1-210] along [1-10-1], in 77.8 Å² and 141 atoms; the film is strained by +3.1% and −5.0% in the plane and +1.2% along its normal", "values": {"valence_offset_eV": null, "conduction_offset_eV": null, "work_of_separation_J_per_m2": 0.31, "shortest_distance_across_A": 3.36, "interface_dipole_eV": -0.07, "alignment": null}, "standard_errors": {}, "definitions": {"valence_offset_eV": "The film's valence edge less the substrate's.", "conduction_offset_eV": "The film's conduction edge less the substrate's.", "work_of_separation_J_per_m2": "The energy to part the interface into two relaxed slabs, with the film still strained.", "shortest_distance_across_A": "The shortest distance between an atom of the substrate and one of the film.", "interface_dipole_eV": "How far joining raises the film's levels against the substrate's, from where a common vacuum level puts them."}, "search": ["the learned potential PET-MAD, with D3's dispersion, relaxed 32 placings, and has a work of separation of 0.31 J/m² for this one", "GeTe ends, before relaxing and in one cell of its face, in GeTe, GeTe at 2.1 Å", "Sb₂Te₃ ends, before relaxing and in one cell of its face, in Te, Sb at 1.7 Å"], "other_endings": [], "bonding": "shortest distance across 3.36 Å (Te–Ge, the film's atom first); contacts within 1.17 times their covalent radii and 0.7 Å of both atoms' shortest: none", "structure": {"cell_A": [[4.32, 0.0, 0.0], [0.843, 18.006, 0.0], [0.0, 0.0, 67.2]], "symbols": "Ge Te Ge Te Ge Te Ge Te Ge Te Ge Te Ge Te Ge Te Ge Te Ge Te Ge Te Ge Te Ge Te Ge Te Ge Te Ge Te Ge Te Ge Te Ge Te Ge Te Ge Te Ge Te Ge Te Ge Te Ge Te Ge Te Ge Te Ge Te Ge Te Ge Te Ge Te Ge Te Ge Te Te Sb Te Sb Te Te Sb Te Sb Te Te Sb Te Sb Te Te Sb Te Sb Te Te Sb Te Sb Te Te Sb Te Sb Te Te Sb Te Sb Te Te Sb Te Sb Te Te Sb Te Sb Te Te Sb Te Sb Te Te Sb Te Sb Te Te Sb Te Sb Te Te Sb Te Sb Te Te Sb Te Sb Te Te Sb Te Sb Te", "substrate_atoms": 66, "positions_from_the_learned_potential_A": [[4.3, 6.07, 7.62], [4.1, 2.76, 7.35], [2.08, 2.94, 9.23], [2.08, 5.78, 9.43], [4.51, 6.08, 11.7], [4.14, 2.79, 11.62], [2.28, 2.99, 13.68], [2.13, 5.79, 13.68], [4.58, 5.99, 15.77], [4.15, 2.79, 15.77], [2.28, 2.99, 17.86], [2.13, 5.79, 17.86], [4.58, 5.99, 19.95], [4.15, 2.79, 19.95], [2.28, 2.99, 22.04], [2.13, 5.79, 22.04], [4.52, 6.07, 24.06], [4.17, 2.8, 24.08], [2.11, 2.96, 26.43], [2.08, 5.8, 26.32], [4.3, 6.09, 28.18], [4.18, 2.79, 28.29], [4.58, 12.07, 7.62], [4.39, 8.76, 7.35], [2.36, 8.94, 9.23], [2.36, 11.78, 9.43], [4.79, 12.08, 11.7], [4.42, 8.8, 11.62], [2.56, 8.99, 13.68], [2.41, 11.8, 13.68], [4.86, 11.99, 15.77], [4.43, 8.8, 15.77], [2.56, 8.99, 17.86], [2.41, 11.8, 17.86], [4.86, 11.99, 19.95], [4.43, 8.8, 19.95], [2.56, 8.99, 22.04], [2.41, 11.8, 22.04], [4.78, 12.07, 24.05], [4.42, 8.8, 24.11], [2.36, 8.95, 26.45], [2.36, 11.79, 26.3], [4.57, 12.09, 28.16], [4.39, 8.79, 28.33], [4.02, 0.07, 7.62], [4.67, 14.76, 7.35], [2.64, 14.94, 9.23], [2.65, 17.79, 9.43], [4.23, 0.08, 11.7], [4.7, 14.8, 11.62], [2.84, 14.99, 13.68], [2.7, 17.8, 13.68], [5.14, 17.99, 15.77], [4.71, 14.8, 15.77], [2.84, 14.99, 17.86], [2.7, 17.8, 17.86], [5.14, 17.99, 19.95], [4.71, 14.8, 19.95], [2.84, 14.99, 22.04], [2.7, 17.8, 22.04], [4.25, 0.08, 24.06], [4.68, 14.8, 24.11], [2.61, 14.94, 26.4], [2.65, 17.78, 26.36], [4.05, 0.09, 28.22], [4.61, 14.77, 28.27], [1.42, 13.67, 59.85], [3.53, 14.85, 58.14], [1.37, 16.01, 56.15], [3.55, 17.17, 54.16], [3.76, 14.75, 52.45], [1.37, 16.02, 49.36], [1.56, 13.61, 47.65], [3.68, 14.79, 45.65], [1.48, 15.97, 43.66], [3.58, 17.16, 41.95], [3.62, 14.82, 38.86], [1.39, 16.01, 37.15], [1.7, 13.56, 35.16], [3.85, 14.75, 33.18], [1.69, 15.93, 31.48], [3.31, 17.27, 59.85], [0.26, 0.45, 58.14], [2.43, 1.61, 56.15], [0.28, 2.77, 54.16], [0.49, 0.35, 52.45], [2.42, 1.61, 49.36], [3.46, 17.21, 47.65], [0.42, 0.38, 45.65], [2.53, 1.57, 43.66], [0.32, 2.75, 41.95], [0.35, 0.41, 38.86], [2.44, 1.61, 37.15], [3.55, 17.17, 35.17], [0.57, 0.32, 33.17], [2.63, 1.49, 31.46], [4.37, 2.87, 59.85], [2.16, 4.05, 58.14], [4.32, 5.21, 56.15], [2.18, 6.37, 54.16], [2.39, 3.95, 52.45], [4.32, 5.21, 49.36], [0.19, 2.81, 47.65], [2.31, 3.98, 45.65], [4.43, 5.17, 43.66], [2.21, 6.35, 41.95], [2.25, 4.01, 38.86], [4.34, 5.21, 37.15], [0.31, 2.77, 35.14], [2.46, 3.94, 33.16], [0.27, 5.15, 31.44], [1.94, 6.47, 59.85], [4.05, 7.65, 58.14], [1.9, 8.81, 56.15], [4.08, 9.97, 54.16], [4.28, 7.55, 52.45], [1.9, 8.82, 49.36], [2.09, 6.41, 47.65], [4.21, 7.59, 45.65], [2.0, 8.77, 43.66], [4.11, 9.95, 41.95], [4.14, 7.61, 38.86], [1.91, 8.81, 37.15], [2.21, 6.35, 35.18], [4.37, 7.53, 33.17], [2.17, 8.69, 31.48], [3.84, 10.07, 59.85], [1.63, 11.25, 58.14], [3.8, 12.41, 56.15], [1.65, 13.57, 54.16], [1.86, 11.15, 52.45], [3.79, 12.42, 49.36], [3.98, 10.01, 47.65], [1.78, 11.19, 45.65], [3.9, 12.37, 43.66], [1.69, 13.55, 41.95], [1.72, 11.22, 38.86], [3.81, 12.41, 37.15], [4.1, 9.97, 35.16], [1.93, 11.11, 33.18], [4.05, 12.3, 31.47]], "relaxed_positions_A": [[4.3, 6.07, 7.62], [4.1, 2.76, 7.35], [2.08, 2.94, 9.23], [2.08, 5.78, 9.43], [4.51, 6.08, 11.7], [4.14, 2.79, 11.62], [2.28, 2.99, 13.68], [2.13, 5.79, 13.68], [4.58, 5.99, 15.77], [4.15, 2.79, 15.77], [2.28, 2.99, 17.86], [2.13, 5.79, 17.86], [4.58, 5.99, 19.95], [4.15, 2.79, 19.95], [2.28, 2.99, 22.04], [2.13, 5.79, 22.04], [4.5, 6.08, 24.03], [4.15, 2.79, 24.12], [2.1, 2.95, 26.4], [2.06, 5.8, 26.29], [4.28, 6.11, 28.13], [4.15, 2.79, 28.27], [4.58, 12.07, 7.62], [4.39, 8.76, 7.35], [2.36, 8.94, 9.23], [2.36, 11.78, 9.43], [4.79, 12.08, 11.7], [4.42, 8.8, 11.62], [2.56, 8.99, 13.68], [2.41, 11.8, 13.68], [4.86, 11.99, 15.77], [4.43, 8.8, 15.77], [2.56, 8.99, 17.86], [2.41, 11.8, 17.86], [4.86, 11.99, 19.95], [4.43, 8.8, 19.95], [2.56, 8.99, 22.04], [2.41, 11.8, 22.04], [4.77, 12.07, 24.03], [4.4, 8.79, 24.13], [2.36, 8.94, 26.4], [2.34, 11.79, 26.27], [4.55, 12.1, 28.11], [4.37, 8.79, 28.29], [4.02, 0.07, 7.62], [4.67, 14.76, 7.35], [2.64, 14.94, 9.23], [2.65, 17.79, 9.43], [4.23, 0.08, 11.7], [4.7, 14.8, 11.62], [2.84, 14.99, 13.68], [2.7, 17.8, 13.68], [5.14, 17.99, 15.77], [4.71, 14.8, 15.77], [2.84, 14.99, 17.86], [2.7, 17.8, 17.86], [5.14, 17.99, 19.95], [4.71, 14.8, 19.95], [2.84, 14.99, 22.04], [2.7, 17.8, 22.04], [4.24, 0.08, 24.04], [4.66, 14.79, 24.13], [2.6, 14.94, 26.37], [2.64, 17.8, 26.34], [4.04, 0.11, 28.19], [4.58, 14.76, 28.26], [1.41, 13.68, 59.85], [3.52, 14.86, 58.14], [1.37, 16.02, 56.15], [3.54, 17.18, 54.17], [3.75, 14.76, 52.45], [1.36, 16.02, 49.37], [1.56, 13.62, 47.65], [3.68, 14.8, 45.66], [1.47, 15.98, 43.67], [3.58, 17.16, 41.95], [3.61, 14.82, 38.87], [1.38, 16.02, 37.15], [1.7, 13.56, 35.14], [3.85, 14.74, 33.15], [1.69, 15.94, 31.44], [3.31, 17.28, 59.85], [0.26, 0.45, 58.14], [2.42, 1.61, 56.15], [0.28, 2.77, 54.17], [0.49, 0.36, 52.45], [2.42, 1.62, 49.37], [3.45, 17.22, 47.65], [0.41, 0.39, 45.66], [2.52, 1.57, 43.67], [0.31, 2.76, 41.95], [0.34, 0.42, 38.87], [2.43, 1.61, 37.15], [3.55, 17.17, 35.17], [0.58, 0.32, 33.17], [2.64, 1.49, 31.43], [4.36, 2.87, 59.85], [2.15, 4.06, 58.14], [4.32, 5.22, 56.15], [2.17, 6.38, 54.17], [2.38, 3.96, 52.45], [4.31, 5.22, 49.37], [0.19, 2.81, 47.65], [2.31, 3.99, 45.66], [4.42, 5.17, 43.67], [2.21, 6.36, 41.95], [2.24, 4.02, 38.87], [4.33, 5.21, 37.15], [0.31, 2.78, 35.13], [2.45, 3.93, 33.14], [0.28, 5.14, 31.39], [1.94, 6.47, 59.85], [4.05, 7.66, 58.14], [1.89, 8.82, 56.15], [4.07, 9.98, 54.17], [4.28, 7.56, 52.45], [1.89, 8.82, 49.37], [2.08, 6.42, 47.65], [4.2, 7.59, 45.66], [2.0, 8.78, 43.67], [4.1, 9.96, 41.95], [4.14, 7.62, 38.87], [1.91, 8.82, 37.15], [2.2, 6.35, 35.17], [4.37, 7.53, 33.15], [2.17, 8.69, 31.44], [3.83, 10.08, 59.85], [1.62, 11.26, 58.14], [3.79, 12.42, 56.15], [1.65, 13.58, 54.17], [1.86, 11.16, 52.45], [3.79, 12.42, 49.37], [3.98, 10.02, 47.65], [1.78, 11.19, 45.66], [3.89, 12.38, 43.67], [1.68, 13.56, 41.95], [1.71, 11.22, 38.87], [3.8, 12.42, 37.15], [4.1, 9.97, 35.15], [1.94, 11.11, 33.17], [4.05, 12.3, 31.43]], "largest_force_eV_per_A": 0.03}, "notes_on_the_results": {"warnings": ["Over the whole zone, and with spin–orbit coupling, HSE06 leaves Sb₂Te₃ next to no gap, so it has no band edges to line up.", "The comparison with measurements had no search of the whole zone, and took every spin–orbit shift from r²SCAN, so it doesn't test how the edges of GeTe are found here."], "why_null": "Values of hse06_gap_eV, bare_ionisation_energy_eV, bare_electron_affinity_eV, valence_offset_eV, conduction_offset_eV and alignment that aren't known to be sound are left out."}, "run_times": ["structure search with the learned potential PET-MAD and D3 (141 atoms): 175 s on 16 vCPUs (AMD EPYC).", "r²SCAN+rVV10 potentials and edges of a bulk crystal in our DFT code, 2 runs (2 to 5 atoms): 5 to 11 s each on 16 vCPUs (AMD EPYC).", "HSE06 band edges of a bulk crystal in our DFT code, 2 runs (2 to 5 atoms): 10 to 11 s each on 16 vCPUs (AMD EPYC).", "r²SCAN+rVV10 relaxation of a slab in our DFT code, 3 runs (66 to 141 atoms): 82 to 476 s each on 16 vCPUs (AMD EPYC).", "r²SCAN+rVV10 single point of a slab in our DFT code, 3 runs (66 to 141 atoms): 60 to 503 s each on 16 vCPUs (AMD EPYC).", "HSE06 band edges of GeTe, at listed points and over the zone, in our DFT code (2 atoms): 11 s on 16 vCPUs (AMD EPYC).", "HSE06 band edges of GeTe over the zone, without and with spin–orbit coupling, each started from r²SCAN, in our DFT code (2 atoms): 110 s on 16 vCPUs (Intel Xeon).", "HSE06 band edges of Sb₂Te₃, at listed points and over the zone, in our DFT code (5 atoms): 10 s on 16 vCPUs (AMD EPYC).", "HSE06 band edges of Sb₂Te₃ over the zone, without and with spin–orbit coupling, each started from r²SCAN, in our DFT code (5 atoms): 398 s on 16 vCPUs (Intel Xeon)."]}